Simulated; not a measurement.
{"formula": "MgPtTeO6", "space_group": "P4_2nm", "property": "elastic stiffness", "method": {"name": "r²SCAN, from the stresses under strains of about 1% with the atoms relaxed, at 0 K", "program": "dft", "known_error": "In our tests of r²SCAN on semiconductors and insulators without moments, the bulk modulus was typically 6% from the measured one (167 crystals), and the shear modulus 4%, mostly too high (57)."}, "notes": ["The constants are the independent ones, in Voigt's notation, with x along a and y in the plane of a and b.", "The first three moduli are a polycrystal's, as Hill's means of Reuss's and Voigt's bounds, and they give the sound speeds and the Debye temperature. The hydrostatic bulk modulus is a single crystal's, in the limit of zero pressure. The minimum conductivity is Cahill's estimate of what vibrations alone would carry in the same solid fully disordered, at high temperature, and isn't the crystal's.", "An elastically stable crystal can still have unstable vibrations.", "The values leave out spin–orbit coupling."], "caution": "Some of these results are doubtful; see the notes after them.", "structure": {"cell": {"a": 4.604, "c": 9.237}, "sites": [["Mg", "2a", 0, 0, 0], ["Pt", "2a", 0, 0, 0.3313], ["Te", "2a", 0, 0, 0.6673], ["O", "4c", 0.1887, 0.1887, 0.5034], ["O", "4c", 0.1921, 0.1921, 0.8272], ["O", "4c", 0.201, 0.201, 0.165]], "relaxed_in": "r²SCAN", "starting_structure": "a guess, made by putting other elements into another crystal's structure, and relaxing or resizing it with learned potentials"}, "values": {"bulk_modulus_GPa": 199, "shear_modulus_GPa": 94.2, "young_modulus_GPa": 244, "poisson_ratio": 0.3, "elastically_stable": true, "elastic_constants_GPa": {"C11": 247, "C12": 192, "C13": 123, "C33": 438, "C44": 103, "C66": 203}, "density_g_per_cm3": 7.52, "hydrostatic_bulk_modulus_GPa": 197, "bulk_modulus_bounds_GPa": [197, 201], "shear_modulus_bounds_GPa": [73.5, 115], "universal_anisotropy_index": 2.8, "bulk_over_shear_modulus": 2.11, "young_moduli_along_x_y_z_GPa": [96.1, 96.1, 369], "linear_compressibilities_along_x_y_z_per_TPa": [1.94, 1.94, 1.19], "longitudinal_sound_speed_km_per_s": 6.57, "transverse_sound_speed_km_per_s": 3.54, "mean_sound_speed_km_per_s": 3.95, "debye_temperature_K": 531, "minimum_lattice_thermal_conductivity_W_per_m_K": 1.5}, "ground_state": {"method": "r²SCAN", "program": "dft", "energy_above_hull_meV_per_atom": 0, "magnetic_order": "none"}, "notes_on_the_results": {"notes": ["The crystal is so anisotropic that its polycrystal's shear modulus, and what follows from that, is only a rough guide.", "The remaining notes are on the crystal's structure and ground state.", "In our tests on compounds of Rh, Ir, Pd, Pt or Au with oxygen or a halogen, so narrow a gap in r²SCAN was typically 45 to 65% narrower than HSE06's, which may itself be too wide."]}, "run_times": {"this_property": ["r²SCAN relaxation in a fixed cell for the elastic constants, 5 runs (18 atoms, 100 k-points): from 11 s (2 steps) to 21 s (6 steps) on 16 vCPUs (AMD EPYC), summing to 88 s."]}}